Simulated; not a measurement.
{"formula": "Pb2TeO6", "space_group": "P-31c", "property": "Bader charges", "method": {"name": "r²SCAN, with Bader's analysis of the density", "program": "our DFT code", "known_error": "In our tests on over 100 crystals, our DFT code's and VASP's mean charges of an element differed by 0.01 e in the median, and by about 0.3 e at most, in perchlorates, where our DFT code's match a calculation with all the electrons."}, "notes": ["Sites are numbered by element in the order of the structure's list, and are given only where an element's atoms differ by 0.05 e or more.", "A Bader charge is not an oxidation state: in a salt it's usually smaller, and in an alloy it also counts how the atoms share the space.", "Our own script averages the atoms' charges, and gives any maximum of the density on a bond between two like atoms of a non-metal or metalloid to those atoms.", "The values leave out spin–orbit coupling.", "The remaining notes are on the crystal's structure and ground state.", "The gap in r²SCAN is typically 20 to 30% too narrow, by our tests."], "structure": {"cell": {"a": 5.498, "c": 10.56}, "sites": [["Pb", "2b", 0, 0, 0], ["Pb", "2c", "1/3", "2/3", 0.25], ["Te", "2d", "2/3", "1/3", 0.25], ["O", "12i", 0.032, 0.3896, 0.6446]], "relaxed_in": "r²SCAN", "starting_structure": "a guess, made by putting other elements into another crystal's structure, and relaxing or resizing it with learned potentials"}, "values": {"mean_charges_e": {"Pb": 1.86, "Te": 3.37, "O": -1.18}, "charges_of_unlike_sites_e": {"Pb1": 1.56, "Pb2": 2.16}, "mean_basin_volumes_Å3": {"Pb": 18.4, "Te": 8.8, "O": 15.4}}, "ground_state": {"method": "r²SCAN", "program": "our DFT code", "energy_above_hull_meV_per_atom": 0, "magnetic_order": "none"}, "run_times": {"this_property": ["Our DFT code, r²SCAN single point with Bader charges (18 atoms, 196 k-points): 41 s on 4 vCPUs (Intel Xeon)."]}}